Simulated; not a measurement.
{"property": "the segregation of a surface solute to a step, and its effect on the step's energy", "crystal": "fcc Cu", "terrace": "(100)", "step": "the step along [011]", "guest": "In", "series": ["Solutes at the step along [011] on Cu(100), by the guest", "In as a solute at steps, by the surface and its step"], "method": "Plane-wave PAW DFT in VASP 6.6.1, in r²SCAN+rVV10, PBEsol and RPBE, with the datasets Cu and In_d (made for PBE), a cutoff of 400 eV and 0.3 eV of first-order Methfessel–Paxton smearing, from which the energies are extrapolated to none. In rVV10, b is 11.95. PBEsol relaxed the atoms, keeping their symmetry, until no force passed 0.019 eV/Å, with rough real-space projectors and 12 k-points in the whole zone. Each method's energy is a single point on that structure, stretched to the method's own bulk lattice, on 39 k-points in PBEsol and as dense a mesh in the others. The runs have no spin. There is no spin–orbit, zero-point or thermal term. No reconstruction was tried, though some real faces and edges have one. The slab is a (9 -1 1) vicinal face of 81 atoms, about 6 layers thick with its lowest 39 atoms held, whose terraces are 11.4 Å wide. It has one guest in each 7.6 Å along the steps. The k-mesh is about 1.4 times as dense each way as our usual one. All sites share that cell and k-mesh, and the single points have a dipole correction.", "definitions": "The guest took the place of one Cu atom in the top layer: in the terrace's middle, in the step's edge, or in its foot, which is the lower terrace's first bare row. It was also added against the step, where the next row would begin, and in each sort of hollow in the terrace's middle. Those slabs have one more Cu atom, which is counted at the bulk metal's energy, as if it came from a kink. Deeper sites, kinks and pairs of guests weren't tried, and any of them may lie lower. The binding is the lowest energy in the terrace's middle less the lowest at the step, so a positive one means that the guest gathers at steps. The ratio of occupancies is the Boltzmann factor of that alone, for dilute guests in equilibrium. The change in the step's energy is for moving one guest from the terraces to each 7.6 Å of step. Distances are PBEsol's, with the edge and the terrace's plane taken at the unrelaxed sites, and neighbours' coordinates are along the step, across it towards the lower terrace, and up from the terrace. A change in the work function is from the clean slab's, is converged only to about 0.04 eV, and is left out where a run's density hadn't settled enough for that.", "known_errors": "This method missed our check against 30 observations of whether a guest gathers at steps, which asked it to beat always guessing steps. The sign of r²SCAN+rVV10's binding was right in 27 of the 29 that it was run on, and PBEsol's and RPBE's in 28 of 30, exactly as many as by that guess. Every wrong sign was that of a binding within about 0.06 eV of zero, and r²SCAN+rVV10's for Fe in Pt compared unlike magnetic states. The test is weak: only two of the observed guests stay on terraces, several were seen as rows and not as single atoms, and it doesn't test the binding's size. Those counts are for our usual k-mesh. On a denser one, r²SCAN+rVV10's binding of S on Cu(100) goes from just under zero to 0.02 eV, which makes that sign wrong too. The cell's size is the largest numerical error that we found. In PBEsol tests of guests on Cu, Mo and Ru, terraces about 1.5 times as wide moved the binding by 0.01 to 0.12 eV, which is 5 to 40% of those over 0.1 eV. From five to seven layers, that of Cu in Mo ranged from 0.30 to 0.35 eV. From five to eight, that of In in Cu fell from 0.13 to 0.09 eV, though on a denser k-mesh only from 0.11 to 0.10. Denser meshes moved four guests' bindings by at most 0.02 eV (17%), but that of S on a thinner slab of Cu(100) from 0.03 to 0.06 eV. For 40 guests on Cu and Ag that we chose for their sensitivity to the mesh, one 1.4 times as dense each way as our usual one moved the bindings by a median of 0.03 eV and by at most 0.05 eV, and those over 0.1 eV by 4 to 30%. On Al, a mesh 1.7 times as dense each way as our usual one moved them by up to 0.05 eV, which took that of Ag from 0.25 to 0.20 eV (20%). Relaxing in each method moved those of In and O on Cu, which have no spin, by under 0.01 eV (5%). In r²SCAN+rVV10 it lowered that of Mo in Cu, whose moment differs between methods, by 0.03 eV (19%). Randomly moved starts found no lower site in four cases.", "binding_to_the_step_eV": {"r²SCAN+rVV10": 0.08, "PBEsol": 0.08, "RPBE": 0.08}, "agreement": "The methods agree on its sign, and their range is 7% of their mean.", "energies_relative_to_that_in_the_terrace_eV": {"in the edge": {"r²SCAN+rVV10": -0.08, "PBEsol": -0.08, "RPBE": -0.08}, "in the foot": {"r²SCAN+rVV10": 0.28, "PBEsol": 0.27, "RPBE": 0.22}, "added against the step": {"r²SCAN+rVV10": 0.06, "PBEsol": 0.08, "RPBE": 0.0}, "added on the terrace": {"r²SCAN+rVV10": 0.43, "PBEsol": 0.45, "RPBE": 0.26}}, "lowest_at_the_step": {"r²SCAN+rVV10": "in the edge", "PBEsol": "in the edge", "RPBE": "in the edge"}, "check_of_the_k_mesh": "On the relaxations' mesh, which is about 2.1 times as coarse each way, PBEsol's binding changes by +32 meV (41%), and its energies relative to the terrace by up to 32 meV.", "log10_of_the_ratio_of_the_best_step_site's_occupancy_to_the_best_terrace_site's": {"25 °C": {"r²SCAN+rVV10": 1.4, "PBEsol": 1.3, "RPBE": 1.4}, "200 °C": {"r²SCAN+rVV10": 0.9, "PBEsol": 0.8, "RPBE": 0.9}, "400 °C": {"r²SCAN+rVV10": 0.6, "PBEsol": 0.6, "RPBE": 0.6}}, "change_in_the_step's_energy_at_this_coverage_meV_per_ang": {"r²SCAN+rVV10": -11, "PBEsol": -10, "RPBE": -11}, "clean_step_energy_from_thicker_slabs_meV_per_ang": {"r²SCAN+rVV10": 71, "PBEsol": 65, "RPBE": 46}, "sites": [{"site": 1, "place": "in the terrace", "nearest_atoms": "4 Cu of the terrace at 2.62 to 2.64 Å and 4 Cu beneath the surface at 2.87 to 2.88 Å", "above_the_terrace's_plane_ang": 0.47, "energy_relative_to_that_in_the_terrace_eV": {"r²SCAN+rVV10": 0.0, "PBEsol": 0.0, "RPBE": 0.0}, "neighbours_from_the_guest_ang": ["Cu 2.57 0.00 -0.51", "Cu -2.57 0.00 -0.51", "Cu 0.00 2.58 -0.52", "Cu 0.00 -2.59 -0.48", "Cu -1.26 -1.27 -2.24", "Cu 1.26 -1.27 -2.24", "Cu -1.26 1.26 -2.26", "Cu 1.26 1.26 -2.26"]}, {"site": 2, "place": "in the edge", "nearest_atoms": "2 Cu of the edge at 2.60 Å, 2 Cu of the foot at 2.71 Å, 1 Cu of the terrace at 2.72 Å and 2 Cu beneath the surface at 2.82 Å", "beyond_the_edge_ang": 0.09, "above_the_edge_ang": 0.33, "energy_relative_to_that_in_the_terrace_eV": {"r²SCAN+rVV10": -0.08, "PBEsol": -0.08, "RPBE": -0.08}, "change_in_the_work_function_eV": {"PBEsol": -0.07}, "neighbours_from_the_guest_ang": ["Cu 2.56 -0.15 -0.42", "Cu -2.56 -0.15 -0.42", "Cu -1.27 1.22 -2.06", "Cu 1.27 1.22 -2.06", "Cu 0.00 -2.69 -0.38", "Cu -1.26 -1.37 -2.12", "Cu 1.26 -1.37 -2.12"]}, {"site": 3, "place": "in the foot", "nearest_atoms": "1 Cu of the terrace at 2.50 Å, 2 Cu of the edge at 2.57 Å, 2 Cu of the foot at 2.63 Å and 3 Cu beneath the surface at 2.81 to 2.98 Å", "beyond_the_edge_ang": 1.63, "above_the_edge_ang": -1.18, "energy_relative_to_that_in_the_terrace_eV": {"r²SCAN+rVV10": 0.28, "PBEsol": 0.27, "RPBE": 0.22}, "neighbours_from_the_guest_ang": ["Cu 0.00 2.42 -0.64", "Cu 1.31 -1.85 1.21", "Cu -1.31 -1.85 1.21", "Cu 2.56 -0.37 -0.53", "Cu -2.56 -0.37 -0.53", "Cu -1.25 0.89 -2.35", "Cu 1.25 0.89 -2.35", "Cu 0.00 -2.93 -0.59", "Cu 1.25 -1.61 -2.36", "Cu -1.25 -1.61 -2.36"]}, {"site": 4, "place": "added against the step", "nearest_atoms": "1 Cu of the edge at 2.65 Å, 2 Cu of the terrace at 2.69 Å and 2 Cu of the foot at 2.70 Å", "beyond_the_edge_ang": 2.55, "above_the_edge_ang": 0.23, "energy_relative_to_that_in_the_terrace_eV": {"r²SCAN+rVV10": 0.06, "PBEsol": 0.08, "RPBE": 0.0}, "neighbours_from_the_guest_ang": ["Cu 0.00 -2.63 -0.28", "Cu -1.27 1.27 -2.00", "Cu 1.27 1.27 -2.00", "Cu -1.30 -1.28 -1.99", "Cu 1.30 -1.28 -1.99"]}, {"site": 5, "place": "added on the terrace", "nearest_atoms": "4 Cu of the terrace at 2.68 to 2.69 Å", "above_the_terrace's_plane_ang": 1.97, "energy_relative_to_that_in_the_terrace_eV": {"r²SCAN+rVV10": 0.43, "PBEsol": 0.45, "RPBE": 0.26}, "change_in_the_work_function_eV": {"PBEsol": -0.22}, "neighbours_from_the_guest_ang": ["Cu 1.28 1.25 -1.99", "Cu -1.28 1.25 -1.99", "Cu 1.28 -1.29 -1.98", "Cu -1.28 -1.29 -1.98"]}], "clean_slab_in_PBEsol": {"work_function_eV": 4.59, "atom_of_the_terrace": {"neighbours_within_3.0_ang": 8, "filled_d_states'_centre_relative_to_the_Fermi_level_eV": -2.44}, "atom_of_the_foot": {"neighbours_within_3.0_ang": 10, "filled_d_states'_centre_relative_to_the_Fermi_level_eV": -2.66}, "atom_of_the_edge": {"neighbours_within_3.0_ang": 7, "filled_d_states'_centre_relative_to_the_Fermi_level_eV": -2.41}}, "bulk_lattices_ang": {"r²SCAN+rVV10": {"a": 3.571}, "PBEsol": {"a": 3.57}, "RPBE": {"a": 3.677}}, "run_times": ["r²SCAN+rVV10 fit of a bulk lattice, in VASP (1 atoms): 269 s on 16 vCPUs (AMD EPYC).", "PBEsol fit of a bulk lattice, in VASP (1 atoms): 50 s on 16 vCPUs (AMD EPYC).", "RPBE fit of a bulk lattice, in VASP (1 atoms): 55 s on 16 vCPUs (AMD EPYC).", "PBEsol relaxation of a slab, in VASP (27 atoms): 529 s on 16 vCPUs (AMD EPYC).", "PBEsol relaxation of a slab, in VASP, 5 runs (81 to 82 atoms): 1,056 to 3,109 s each on 32 vCPUs (AMD EPYC, Intel Xeon).", "PBEsol single point of a slab, in VASP, 7 runs (81 to 82 atoms): 890 to 2,239 s each on 32 vCPUs (AMD EPYC, Intel Xeon).", "r²SCAN+rVV10 single point of a slab, in VASP, 5 runs (81 to 82 atoms): 1,606 to 2,426 s each on 32 vCPUs (AMD EPYC, Intel Xeon).", "RPBE single point of a slab, in VASP, 5 runs (81 to 82 atoms): 1,012 to 2,155 s each on 32 vCPUs (AMD EPYC, Intel Xeon)."]}